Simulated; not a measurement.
{"material": "P-3m1 GeSb₄Te₇(0001) on Fm-3m CeO₂(111)", "family": "junctions of semiconductors and insulators", "design": {"substrate": "CeO2", "film": "GeSb4Te7", "fit": 1}, "method": "Our DFT code. r²SCAN+rVV10 with PAW at 480 eV and a dipole correction, on two stoichiometric slabs that meet at one interface, in vacuum. A metal's slab is about 12 Å thick, and another's about 18 to 22 Å, or less in the densest crystals. The learned potential PET-MAD, with D3, thins the strained film, relaxes each slab's far face, and searches the placings of a few stored endings. It moves a magnetic metal, and some other magnets, only as a whole, and those thin as a usual metal does. For up to three pairs of endings, DFT then relaxes up to 6 Å on each side of the interface, with the rest of the film rigid, and the same atoms of each slab alone. The values are those of the pair with the highest work of separation less the cost of its two cuts, which is the potential's less what the bare slabs gain in DFT. Band edges are the unstrained bulk crystals' in HSE06, plus spin–orbit shifts from r²SCAN in VASP where an element is as heavy as Cu (in a magnet, only with Se, Br, Te or I). They are lined up by the atoms' potentials in each slab's middle, and followed to the interface along any field there. Where a metal's carriers enter r²SCAN's own bands, they are read just behind the relaxed atoms. The crystals were relaxed once beforehand in VASP's r²SCAN+rVV10, and PET-MAD ranked their faces.", "check_against_measurements": {"summary": "The valence offsets were compared with published measurements on 103 pairs, whatever face was measured, and the conduction offsets on 40, many of them derived from measured gaps. They were 0.91 and 0.93 eV off (root mean square). Half of the valence offsets were within 0.38 eV, but 19 missed by over 1 eV, and the worst by 3.9 eV. Sorted afterwards, those with a face that is said to be made neutral by a partly filled plane, or with a warning of a field, did no better than predicting no change, and those with a gap of over 6 eV were about 1.2 eV off. The work and the dipole are unchecked. About a fifth of the library was added after this comparison: most of its magnets, ordered alloys and semimetals, every crystal of over 24 atoms, and those with Pr, Nd or a noble gas.", "properties": {"valence offset": {"bar": "missed, with a mean error in a change of 0.92 eV, against a bar of 0.35 and 1.76 for predicting no change", "least_change_taken_as_resolved": "0.95 eV"}, "conduction offset": {"bar": "missed, with a mean error in a change of 0.70 eV, against a bar of 0.35 and 1.42 for predicting no change", "least_change_taken_as_resolved": "0.95 eV"}}}, "no_result": "The band edges of bulk GeSb₄Te₇ couldn't be calculated, so no DFT was run on the interface. The electrons did not reach self-consistency.", "run_times": ["structure search with the learned potential PET-MAD and D3 (108 atoms): 175 s on 16 vCPUs (Intel Xeon).", "r²SCAN+rVV10 potentials and edges of a bulk crystal in our DFT code (3 atoms): 14 s on 16 vCPUs (AMD EPYC).", "HSE06 band edges of a bulk crystal in our DFT code (3 atoms): 74 s on 16 vCPUs (AMD EPYC).", "r²SCAN+rVV10 potentials and edges of a bulk crystal in our DFT code (12 atoms): 17 s on 16 vCPUs (AMD EPYC).", "HSE06 band edges of a bulk crystal in our DFT code (12 atoms): 36 s on 16 vCPUs (AMD EPYC)."]}